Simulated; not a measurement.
{"formula": "Fr2As2P", "space_group": "Fmmm", "property": "Bader charges", "method": {"name": "r²SCAN+rVV10, with Bader's analysis of the density", "program": "our DFT code", "known_error": "In our tests on over 100 crystals, our DFT code's and VASP's mean charges of an element differed by 0.01 e in the median, and by about 0.3 e at most, in perchlorates, where our DFT code's match a calculation with all the electrons."}, "notes": ["A Bader charge is not an oxidation state: in a salt it's usually smaller, and in an alloy it also counts how the atoms share the space.", "Our own script averages the atoms' charges, and gives any maximum of the density on a bond between two like atoms of a non-metal or metalloid to those atoms.", "The values leave out spin–orbit coupling.", "The remaining notes are on the crystal's structure and ground state.", "Nearly all the compounds of Fr from which the hull is built are copies of like elements' compounds, so a missing competing phase is likelier than usual."], "caution": "The crystal's structure or ground state is in some doubt; see the notes after the results.", "structure": {"cell": {"a": 9.633, "b": 10.493, "c": 15.647}, "sites": [["Fr", "8f", 0.25, 0.25, 0.25], ["Fr", "8h", 0, 0.2199, 0], ["As", "16n", 0.2045, 0, 0.4237], ["P", "8i", 0, 0, 0.3514]], "relaxed_in": "r²SCAN+rVV10", "starting_structure": "a guess, made by putting other elements into another crystal's structure, with its cell estimated from like compounds, by learned potentials and a fit to DFT's volumes"}, "values": {"mean_charges_e": {"Fr": 0.75, "As": -0.44, "P": -0.62}, "mean_basin_volumes_Å3": {"Fr": 45.3, "As": 34.0, "P": 34.6}}, "ground_state": {"method": "r²SCAN+rVV10", "program": "our DFT code", "energy_above_hull_meV_per_atom": 20, "magnetic_order": "none"}, "notes_on_the_results": {"notes": ["The basins leave out 2% of the cell, where the density is under 0.001 electrons per bohr³.", "The remaining notes are on the crystal's structure and ground state.", "At its size, the gap in r²SCAN+rVV10 is typically 20 to 40% too narrow, by our tests, and can be under half the real one."]}, "run_times": {"this_property": ["Our DFT code, r²SCAN+rVV10 single point with Bader charges (10 atoms, 96 k-points): 70 s on 4 vCPUs (Intel Xeon)."]}}